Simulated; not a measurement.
{"material": "Fm-3m ZrO₂(111) on Imma Zn₂SnO₄(101) [spinel (111)]", "family": "junctions of semiconductors and insulators", "design": {"substrate": "Zn2SnO4", "film": "ZrO2 Fm-3m", "fit": 1}, "method": "One abrupt interface between two stoichiometric slabs in vacuum, at 0 K, with the film strained to the substrate. Indices are on the axes of each space group's standard setting. Each crystal was relaxed beforehand in r²SCAN+rVV10 in VASP. The learned potential PET-MAD ranked its faces and endings, and with D3 chose the arrangement, and but for magnetic metals and some other magnets set the film's thinning and inner displacements and each slab's far face, which DFT holds as they are. r²SCAN+rVV10 in our DFT code (PAW, 480 eV, dipole correction) relaxed up to 6 Å on each side of the interface, and the same atoms of each slab alone, for up to three pairs of endings. The values are those of the pair with the highest work of separation less the cost of its two cuts, which is the potential's less what the bare slabs gain in DFT. Band edges are those of the unstrained bulk crystals in HSE06, plus any spin–orbit shift from r²SCAN in VASP, lined up by the atoms' potentials in each slab's middle, and followed to the interface along any field there.", "check_against_measurements": {"summary": "The valence offsets were compared with published measurements on 103 pairs, whatever face was measured, and the conduction offsets on 40, many of them derived from measured gaps. They were 0.91 and 0.93 eV off (root mean square). Half of the valence offsets were within 0.38 eV, but 19 missed by over 1 eV, and the worst by 3.9 eV. Sorted afterwards, those with a face that is said to be made neutral by a partly filled plane, or with a warning of a field, did no better than predicting no change, and those with a gap of over 6 eV were about 1.2 eV off. The work and the dipole are unchecked. About a fifth of the library was added after this comparison: most of its magnets, ordered alloys and semimetals, every crystal of over 24 atoms, and those with Pr, Nd or a noble gas.", "properties": {"valence offset": {"bar": "missed, with a mean error in a change of 0.92 eV, against a bar of 0.35 and 1.76 for predicting no change", "least_change_taken_as_resolved": "0.95 eV"}, "conduction offset": {"bar": "missed, with a mean error in a change of 0.70 eV, against a bar of 0.35 and 1.42 for predicting no change", "least_change_taken_as_resolved": "0.95 eV"}}}, "known_limit": "Our DFT code often warns that a k-mesh, which is shifted off Γ, lacks the crystal's symmetry. For 107 bulk crystals with that warning, the HSE06 gaps were within 0.1 eV of VASP's. Its effect on the slabs is untested.", "warnings": ["Zn₂SnO₄ is a small ordered cell, which stands for a crystal whose mixed atoms are usually disordered. Its gap and band edges may differ from a random one's by a few tenths of an eV.", "Nothing tests how far the two crystals would react in time, or whether this interface could be grown. Other faces, endings or oxygen contents can give very different values."], "caution": "Some of these results are doubtful; see the notes after them.", "substrate": {"formula": "Zn2SnO4", "space_group": "Imma", "lattice_lengths_A": [5.984, 6.236, 8.66], "face": "(101)", "cells_in_the_ending": 2, "outer_planes_before_relaxing": "Zn, Zn₂ at 0.7 Å, O₈ at 1.3 Å, Zn₂Sn₄ at 2.5 Å", "on_the_relaxed_bare_face": "each element's outermost atom lies at a depth of 0.0 Å for Zn, 0.9 Å for O and 2.1 Å for Sn", "hse06_gap_eV": 2.82, "r2scan_rvv10_gap_without_spin_orbit_coupling_eV": 1.53, "spin_orbit_coupling_included": true, "bare_ionisation_energy_eV": 6.17, "bare_electron_affinity_eV": 3.35}, "film": {"formula": "ZrO2", "space_group": "Fm-3m", "lattice_lengths_A": [5.081, 5.081, 5.081], "face": "(111)", "cells_in_the_ending": 1, "outer_planes_before_relaxing": "O, Zr at 0.7 Å, O at 1.5 Å, O at 2.9 Å", "on_the_relaxed_bare_face": "each element's outermost atom lies at a depth of 0.0 Å for O and 0.8 Å for Zr", "note": "The lattice lengths are the unstrained crystal's, and the bare levels the strained film's.", "hse06_gap_eV": 5.0, "r2scan_rvv10_gap_without_spin_orbit_coupling_eV": 3.89, "spin_orbit_coupling_included": true, "bare_ionisation_energy_eV": 7.95, "bare_electron_affinity_eV": 2.96}, "fit": "6 cells of ZrO₂(111) on 2 of Zn₂SnO₄(101), with [1-21] along [1-1-1], in 65.6 Å² and 266 atoms; the film is strained by +0.2% and −2.3% in the plane and +1.3% along its normal", "values": {"valence_offset_eV": -2.5, "conduction_offset_eV": -0.32, "work_of_separation_J_per_m2": 0.88, "shortest_distance_across_A": 1.86, "interface_dipole_eV": -0.71, "alignment": "staggered (type II), with the lower conduction edge in ZrO₂ and the higher valence edge in Zn₂SnO₄"}, "standard_errors": {}, "definitions": {"valence_offset_eV": "The film's valence edge less the substrate's.", "conduction_offset_eV": "The film's conduction edge less the substrate's.", "work_of_separation_J_per_m2": "The energy to part the interface into two relaxed slabs, with the film still strained.", "shortest_distance_across_A": "The shortest distance between an atom of the substrate and one of the film.", "interface_dipole_eV": "How far joining raises the film's levels against the substrate's, from where a common vacuum level puts them."}, "search": ["the learned potential PET-MAD, with D3's dispersion, relaxed 32 placings, and has a work of separation of 1.02 J/m² for this one", "Zn₂SnO₄(101) is made neutral by a partly filled outer plane, and ends, before relaxing and in 2 cells of its face, in Zn, Zn₂ at 0.7 Å, O₈ at 1.3 Å, Zn₂Sn₄ at 2.5 Å", "ZrO₂ ends, before relaxing and in one cell of its face, in O, Zr at 0.7 Å, O at 1.5 Å, O at 2.9 Å", "Zn₂SnO₄'s indices are on its ordered cell's axes, and its (101) is the (111) face of its parent spinel"], "other_endings": [], "bonding": "shortest distance across 1.86 Å (O–Zn, the film's atom first); contacts within 1.17 times their covalent radii and 0.7 Å of both atoms' shortest: O–Zn 3.0 per nm² at 1.86–2.14 Å", "structure": {"cell_A": [[-2.939, 5.365, 0.0], [-9.296, -5.365, 0.0], [0.0, 0.0, 60.48]], "symbols": "Zn Zn Zn O O O O O O O O Zn Sn Sn Zn Sn Sn O O O O O O O O Zn Zn Zn Zn Zn Zn O O O O O O O O Zn Sn Sn Zn Sn Sn O O O O O O O O Zn Zn Zn Zn Zn Zn O O O O O O O O Zn Sn Sn Zn Sn Sn O O O O O O O O Zn Zn Zn Zn Zn Zn O O O O O O O O Zn Sn Sn Zn Sn Sn O O O O O O O O Zn Zn Zn Zn Zn Zn O O O O O O O O Zn Sn Sn Zn Sn Sn O O O O O O O O Zn Zn Zn O Zr O O Zr O O Zr O O Zr O O Zr O O Zr O O Zr O O Zr O O Zr O O Zr O O Zr O O Zr O O Zr O O Zr O O Zr O O Zr O O Zr O O Zr O O Zr O O Zr O O Zr O O Zr O O Zr O O Zr O O Zr O O Zr O O Zr O O Zr O O Zr O O Zr O O Zr O O Zr O O Zr O O Zr O O Zr O O Zr O O Zr O O Zr O O Zr O O Zr O O Zr O O Zr O", "substrate_atoms": 140, "positions_from_the_learned_potential_A": [[-8.64, -0.34, 7.7], [-8.95, -3.84, 8.53], [-5.72, 1.66, 8.51], [-1.22, 0.62, 8.76], [-8.89, -1.94, 8.62], [-7.39, 0.72, 8.58], [-5.74, 3.48, 8.7], [-10.18, 0.59, 8.59], [-4.17, 0.65, 8.72], [-2.55, 3.33, 8.79], [-5.85, -1.99, 8.85], [-7.27, -1.12, 10.04], [-8.78, 1.63, 9.87], [-10.42, -1.15, 9.89], [-4.16, 4.21, 9.68], [-2.67, 1.54, 9.8], [-4.25, -1.08, 9.79], [-8.86, -0.19, 10.93], [-2.79, -0.18, 11.0], [-10.46, -2.86, 11.04], [-7.3, 2.49, 11.02], [-7.28, -2.9, 11.05], [-11.84, -0.32, 11.05], [-4.04, 2.52, 11.01], [-5.73, -0.32, 11.07], [-8.88, -3.86, 11.68], [-5.61, 1.56, 11.64], [-5.78, -1.98, 12.33], [-2.7, 3.38, 12.29], [-8.97, -0.12, 13.02], [-2.85, -0.12, 13.02], [-10.57, -1.11, 13.63], [-8.87, 1.76, 13.63], [-4.45, -1.11, 13.63], [-2.76, 1.76, 13.63], [-7.32, -1.1, 13.63], [-4.14, 4.26, 13.63], [-8.91, -3.78, 13.64], [-5.74, 1.59, 13.64], [-7.31, 2.52, 14.78], [-5.84, -0.16, 14.78], [-7.43, -2.85, 14.78], [-10.49, -2.85, 14.78], [-11.96, -0.16, 14.78], [-4.25, 2.52, 14.78], [-5.95, -1.91, 15.93], [-2.77, 3.45, 15.93], [-10.48, 0.78, 15.94], [-4.37, 0.78, 15.94], [-7.23, 0.78, 15.94], [-8.93, -2.08, 15.94], [-1.11, 0.78, 15.94], [-5.75, 3.28, 15.94], [-8.84, -0.2, 16.55], [-2.72, -0.2, 16.55], [-5.85, 1.65, 17.25], [-9.03, -3.71, 17.25], [-6.04, -1.86, 17.94], [-2.86, 3.51, 17.94], [-7.64, -2.84, 18.55], [-5.95, 0.02, 18.55], [-4.47, 2.52, 18.55], [-12.06, 0.02, 18.55], [-7.33, 2.53, 18.55], [-10.51, -2.84, 18.55], [-8.93, -0.15, 18.56], [-2.81, -0.15, 18.56], [-4.38, 0.79, 19.71], [-5.85, 3.47, 19.71], [-7.44, 0.79, 19.71], [-10.5, 0.79, 19.71], [-9.03, -1.9, 19.71], [-1.33, 0.79, 19.71], [-5.96, 1.72, 20.86], [-9.14, -3.65, 20.86], [-7.56, -0.96, 20.86], [-4.38, 4.41, 20.86], [-4.3, -0.95, 20.87], [-8.94, 1.55, 20.87], [-10.42, -0.95, 20.87], [-2.82, 1.55, 20.87], [-5.91, -1.94, 21.47], [-2.73, 3.43, 21.47], [-2.92, -0.08, 22.17], [-9.04, -0.08, 22.17], [-6.05, 1.77, 22.86], [-9.23, -3.59, 22.86], [-7.66, 0.79, 23.47], [-3.02, -1.71, 23.47], [-1.54, 0.79, 23.47], [-9.14, -1.71, 23.47], [-4.4, 0.8, 23.48], [-10.52, 0.8, 23.48], [-6.0, -1.88, 23.48], [-2.82, 3.48, 23.48], [-4.4, 4.42, 24.63], [-2.93, 1.73, 24.63], [-4.52, -0.95, 24.63], [-7.58, -0.95, 24.63], [-9.04, 1.73, 24.63], [-10.63, -0.95, 24.63], [-3.03, -0.02, 25.78], [-9.15, -0.02, 25.78], [-7.57, 2.67, 25.78], [-10.75, -2.69, 25.78], [-4.32, 2.68, 25.79], [-6.01, -0.18, 25.79], [-7.49, -2.69, 25.79], [-12.13, -0.18, 25.79], [-5.91, 1.69, 26.38], [-9.09, -3.68, 26.52], [-2.84, 3.57, 27.15], [-6.18, -1.83, 27.1], [-3.06, 0.05, 27.77], [-9.27, 0.02, 27.83], [-4.69, -0.92, 28.28], [-2.99, 1.9, 28.35], [-10.84, -0.93, 28.46], [-6.25, -3.46, 28.36], [-4.37, 4.47, 28.37], [-7.61, -0.95, 28.38], [-6.0, 1.75, 28.38], [-9.18, -3.6, 28.5], [-10.72, -2.63, 29.84], [-9.3, -5.34, 29.69], [-4.46, 2.7, 29.45], [-4.67, -2.67, 29.37], [-6.09, -0.05, 29.48], [-7.69, -2.7, 29.68], [-3.07, 3.59, 30.64], [-6.1, -1.76, 30.56], [-4.68, 0.97, 30.7], [-7.78, -4.45, 30.78], [-1.42, 0.96, 30.79], [-6.01, 3.5, 30.58], [-7.49, 0.95, 30.66], [-9.12, -1.86, 30.83], [-3.0, -0.01, 31.14], [-9.09, -0.02, 31.16], [-6.22, 1.94, 31.66], [-10.02, -1.51, 52.78], [-11.03, 0.21, 51.96], [-8.97, 0.26, 51.2], [-11.03, 0.22, 49.79], [-8.99, 0.23, 49.03], [-10.04, -1.56, 48.28], [-9.0, 0.2, 46.82], [-10.06, -1.59, 46.06], [-11.03, 0.21, 45.31], [-10.06, -1.59, 43.84], [-11.04, 0.2, 43.09], [-8.99, 0.21, 42.34], [-11.04, 0.2, 40.87], [-9.0, 0.2, 40.12], [-10.05, -1.58, 39.37], [-9.04, 0.17, 37.88], [-10.07, -1.59, 37.19], [-11.12, 0.18, 36.34], [-10.05, -1.57, 34.96], [-11.12, 0.22, 34.17], [-9.03, 0.16, 33.32], [-6.92, 0.28, 52.78], [-7.93, 2.0, 51.96], [-5.87, 2.05, 51.2], [-7.93, 2.01, 49.79], [-5.89, 2.02, 49.03], [-6.94, 0.23, 48.28], [-5.9, 1.99, 46.82], [-6.96, 0.2, 46.06], [-7.93, 2.0, 45.31], [-6.96, 0.2, 43.84], [-7.94, 1.99, 43.09], [-5.89, 2.0, 42.34], [-7.94, 1.99, 40.87], [-5.9, 1.99, 40.12], [-6.95, 0.21, 39.37], [-5.9, 1.98, 37.88], [-6.97, 0.16, 37.17], [-7.96, 1.95, 36.45], [-7.01, 0.16, 34.97], [-8.01, 1.96, 34.34], [-5.92, 1.92, 33.49], [-7.0, -3.3, 52.78], [-8.01, -1.57, 51.96], [-5.95, -1.53, 51.2], [-8.01, -1.56, 49.79], [-5.97, -1.56, 49.03], [-7.02, -3.35, 48.28], [-5.98, -1.59, 46.82], [-7.04, -3.37, 46.06], [-8.01, -1.58, 45.31], [-7.04, -3.38, 43.84], [-8.02, -1.59, 43.09], [-5.97, -1.58, 42.34], [-8.02, -1.59, 40.87], [-5.98, -1.59, 40.12], [-7.03, -3.37, 39.37], [-5.98, -1.61, 37.89], [-7.08, -3.39, 37.18], [-8.02, -1.62, 36.38], [-7.05, -3.45, 34.99], [-8.0, -1.61, 34.19], [-5.98, -1.66, 33.49], [-3.82, 2.07, 52.78], [-4.84, 3.79, 51.96], [-2.77, 3.84, 51.2], [-4.83, 3.8, 49.79], [-2.79, 3.81, 49.03], [-3.85, 2.02, 48.28], [-2.8, 3.77, 46.82], [-3.86, 1.99, 46.06], [-4.83, 3.79, 45.31], [-3.86, 1.99, 43.84], [-4.84, 3.78, 43.09], [-2.8, 3.79, 42.34], [-4.84, 3.77, 40.87], [-2.8, 3.78, 40.12], [-3.85, 2.0, 39.37], [-2.81, 3.77, 37.91], [-3.85, 1.96, 37.14], [-4.77, 3.72, 36.35], [-3.79, 1.84, 34.88], [-4.82, 3.74, 34.23], [-2.82, 3.79, 33.49], [-3.9, -1.51, 52.78], [-4.92, 0.21, 51.96], [-2.85, 0.26, 51.2], [-4.91, 0.22, 49.79], [-2.87, 0.23, 49.03], [-3.93, -1.56, 48.28], [-2.88, 0.2, 46.82], [-3.94, -1.59, 46.06], [-4.91, 0.21, 45.31], [-3.94, -1.59, 43.84], [-4.92, 0.2, 43.09], [-2.87, 0.21, 42.34], [-4.92, 0.2, 40.87], [-2.88, 0.2, 40.12], [-3.93, -1.58, 39.37], [-2.88, 0.16, 37.86], [-3.94, -1.62, 37.2], [-4.94, 0.19, 36.4], [-3.95, -1.68, 35.06], [-4.9, 0.06, 34.26], [-3.09, -0.21, 33.2], [-0.8, 0.28, 52.78], [-1.82, 2.0, 51.96], [-9.05, -3.32, 51.2], [-1.81, 2.01, 49.79], [-9.07, -3.35, 49.03], [-0.83, 0.23, 48.28], [-9.08, -3.38, 46.82], [-0.84, 0.2, 46.06], [-1.82, 2.0, 45.31], [-0.84, 0.2, 43.84], [-1.82, 1.99, 43.09], [-9.07, -3.37, 42.34], [-1.82, 1.99, 40.87], [-9.08, -3.37, 40.12], [-0.84, 0.21, 39.37], [-9.09, -3.39, 37.9], [-0.85, 0.18, 37.16], [-1.8, 2.04, 36.4], [-1.01, 0.22, 34.89], [-1.73, 2.14, 34.24], [-9.06, -3.38, 33.48]], "relaxed_positions_A": [[-8.64, -0.34, 7.7], [-8.95, -3.84, 8.53], [-5.72, 1.66, 8.51], [-1.22, 0.62, 8.76], [-8.89, -1.94, 8.62], [-7.39, 0.72, 8.58], [-5.74, 3.48, 8.7], [-10.18, 0.59, 8.59], [-4.17, 0.65, 8.72], [-2.55, 3.33, 8.79], [-5.85, -1.99, 8.85], [-7.27, -1.12, 10.04], [-8.78, 1.63, 9.87], [-10.42, -1.15, 9.89], [-4.16, 4.21, 9.68], [-2.67, 1.54, 9.8], [-4.25, -1.08, 9.79], [-8.86, -0.19, 10.93], [-2.79, -0.18, 11.0], [-10.46, -2.86, 11.04], [-7.3, 2.49, 11.02], [-7.28, -2.9, 11.05], [-11.84, -0.32, 11.05], [-4.04, 2.52, 11.01], [-5.73, -0.32, 11.07], [-8.88, -3.86, 11.68], [-5.61, 1.56, 11.64], [-5.78, -1.98, 12.33], [-2.7, 3.38, 12.29], [-8.97, -0.12, 13.02], [-2.85, -0.12, 13.02], [-10.57, -1.11, 13.63], [-8.87, 1.76, 13.63], [-4.45, -1.11, 13.63], [-2.76, 1.76, 13.63], [-7.32, -1.1, 13.63], [-4.14, 4.26, 13.63], [-8.91, -3.78, 13.64], [-5.74, 1.59, 13.64], [-7.31, 2.52, 14.78], [-5.84, -0.16, 14.78], [-7.43, -2.85, 14.78], [-10.49, -2.85, 14.78], [-11.96, -0.16, 14.78], [-4.25, 2.52, 14.78], [-5.95, -1.91, 15.93], [-2.77, 3.45, 15.93], [-10.48, 0.78, 15.94], [-4.37, 0.78, 15.94], [-7.23, 0.78, 15.94], [-8.93, -2.08, 15.94], [-1.11, 0.78, 15.94], [-5.75, 3.28, 15.94], [-8.84, -0.2, 16.55], [-2.72, -0.2, 16.55], [-5.85, 1.65, 17.25], [-9.03, -3.71, 17.25], [-6.04, -1.86, 17.94], [-2.86, 3.51, 17.94], [-7.64, -2.84, 18.55], [-5.95, 0.02, 18.55], [-4.47, 2.52, 18.55], [-12.06, 0.02, 18.55], [-7.33, 2.53, 18.55], [-10.51, -2.84, 18.55], [-8.93, -0.15, 18.56], [-2.81, -0.15, 18.56], [-4.38, 0.79, 19.71], [-5.85, 3.47, 19.71], [-7.44, 0.79, 19.71], [-10.5, 0.79, 19.71], [-9.03, -1.9, 19.71], [-1.33, 0.79, 19.71], [-5.96, 1.72, 20.86], [-9.14, -3.65, 20.86], [-7.56, -0.96, 20.86], [-4.38, 4.41, 20.86], [-4.3, -0.95, 20.87], [-8.94, 1.55, 20.87], [-10.42, -0.95, 20.87], [-2.82, 1.55, 20.87], [-5.91, -1.94, 21.47], [-2.73, 3.43, 21.47], [-2.92, -0.08, 22.17], [-9.04, -0.08, 22.17], [-6.05, 1.77, 22.86], [-9.23, -3.59, 22.86], [-7.66, 0.79, 23.47], [-3.02, -1.71, 23.47], [-1.54, 0.79, 23.47], [-9.14, -1.71, 23.47], [-4.4, 0.8, 23.48], [-10.52, 0.8, 23.48], [-6.0, -1.88, 23.48], [-2.82, 3.48, 23.48], [-4.4, 4.42, 24.63], [-2.93, 1.73, 24.63], [-4.52, -0.95, 24.63], [-7.58, -0.95, 24.63], [-9.04, 1.73, 24.63], [-10.63, -0.95, 24.63], [-3.03, -0.02, 25.78], [-9.15, -0.02, 25.78], [-7.57, 2.67, 25.78], [-10.75, -2.69, 25.78], [-4.32, 2.68, 25.79], [-6.01, -0.18, 25.79], [-7.49, -2.69, 25.79], [-12.13, -0.18, 25.79], [-5.91, 1.7, 26.35], [-9.1, -3.67, 26.49], [-2.84, 3.58, 27.13], [-6.18, -1.83, 27.08], [-3.05, 0.06, 27.74], [-9.27, 0.01, 27.78], [-4.68, -0.91, 28.28], [-2.97, 1.9, 28.37], [-10.83, -0.92, 28.5], [-6.26, -3.48, 28.39], [-4.37, 4.48, 28.38], [-7.62, -0.95, 28.4], [-6.0, 1.75, 28.38], [-9.18, -3.59, 28.53], [-10.71, -2.64, 29.8], [-9.3, -5.34, 29.69], [-4.46, 2.71, 29.44], [-4.66, -2.67, 29.33], [-6.08, -0.05, 29.46], [-7.69, -2.7, 29.69], [-3.07, 3.58, 30.65], [-6.09, -1.76, 30.56], [-4.68, 0.97, 30.7], [-7.8, -4.44, 30.83], [-1.41, 0.96, 30.82], [-6.0, 3.5, 30.59], [-7.48, 0.94, 30.65], [-9.1, -1.88, 30.88], [-3.0, 0.0, 31.05], [-9.1, -0.02, 30.99], [-6.21, 1.93, 31.63], [-10.02, -1.51, 52.74], [-11.04, 0.21, 51.92], [-8.97, 0.26, 51.16], [-11.03, 0.22, 49.75], [-8.99, 0.23, 48.99], [-10.05, -1.56, 48.24], [-9.0, 0.2, 46.77], [-10.06, -1.59, 46.02], [-11.04, 0.21, 45.27], [-10.06, -1.59, 43.8], [-11.04, 0.2, 43.05], [-9.0, 0.21, 42.3], [-11.04, 0.2, 40.83], [-9.0, 0.2, 40.08], [-10.06, -1.58, 39.33], [-9.05, 0.17, 37.85], [-10.08, -1.59, 37.11], [-11.11, 0.18, 36.28], [-10.06, -1.59, 34.9], [-11.1, 0.21, 34.07], [-9.04, 0.17, 33.3], [-6.92, 0.28, 52.74], [-7.94, 2.0, 51.92], [-5.87, 2.05, 51.16], [-7.93, 2.01, 49.75], [-5.89, 2.02, 48.99], [-6.95, 0.23, 48.24], [-5.91, 1.98, 46.77], [-6.96, 0.2, 46.02], [-7.94, 2.0, 45.27], [-6.97, 0.2, 43.8], [-7.94, 1.99, 43.05], [-5.9, 2.0, 42.3], [-7.95, 1.98, 40.83], [-5.9, 1.99, 40.08], [-6.96, 0.21, 39.33], [-5.9, 1.98, 37.85], [-6.99, 0.15, 37.09], [-7.97, 1.95, 36.4], [-7.03, 0.15, 34.93], [-8.02, 1.95, 34.28], [-5.94, 1.92, 33.47], [-7.0, -3.3, 52.74], [-8.02, -1.58, 51.92], [-5.95, -1.53, 51.16], [-8.01, -1.56, 49.75], [-5.97, -1.56, 48.99], [-7.03, -3.35, 48.24], [-5.99, -1.59, 46.77], [-7.04, -3.37, 46.02], [-8.02, -1.58, 45.27], [-7.05, -3.38, 43.8], [-8.02, -1.59, 43.05], [-5.98, -1.58, 42.3], [-8.03, -1.59, 40.83], [-5.98, -1.59, 40.08], [-7.04, -3.37, 39.33], [-5.99, -1.62, 37.86], [-7.09, -3.4, 37.11], [-8.03, -1.62, 36.34], [-7.06, -3.45, 34.94], [-8.02, -1.62, 34.09], [-6.0, -1.66, 33.45], [-3.82, 2.07, 52.74], [-4.84, 3.79, 51.92], [-2.77, 3.84, 51.16], [-4.83, 3.8, 49.75], [-2.79, 3.81, 48.99], [-3.85, 2.02, 48.24], [-2.81, 3.77, 46.77], [-3.86, 1.99, 46.02], [-4.84, 3.79, 45.27], [-3.87, 1.98, 43.8], [-4.84, 3.78, 43.05], [-2.8, 3.79, 42.3], [-4.85, 3.77, 40.83], [-2.8, 3.78, 40.08], [-3.86, 2.0, 39.33], [-2.82, 3.77, 37.87], [-3.86, 1.96, 37.07], [-4.79, 3.72, 36.31], [-3.81, 1.83, 34.85], [-4.83, 3.76, 34.17], [-2.84, 3.79, 33.46], [-3.9, -1.51, 52.74], [-4.92, 0.21, 51.92], [-2.85, 0.26, 51.16], [-4.91, 0.22, 49.75], [-2.87, 0.23, 48.99], [-3.93, -1.56, 48.24], [-2.89, 0.2, 46.77], [-3.94, -1.59, 46.02], [-4.92, 0.21, 45.27], [-3.95, -1.59, 43.8], [-4.92, 0.2, 43.05], [-2.88, 0.21, 42.3], [-4.93, 0.2, 40.83], [-2.88, 0.2, 40.08], [-3.94, -1.58, 39.33], [-2.89, 0.16, 37.82], [-3.95, -1.63, 37.13], [-4.96, 0.18, 36.35], [-3.96, -1.68, 35.02], [-4.91, 0.06, 34.21], [-3.09, -0.17, 33.18], [-0.8, 0.28, 52.74], [-1.82, 2.0, 51.92], [-9.05, -3.32, 51.16], [-1.81, 2.01, 49.75], [-9.07, -3.35, 48.99], [-0.83, 0.23, 48.24], [-9.08, -3.38, 46.77], [-0.84, 0.2, 46.02], [-1.82, 2.0, 45.27], [-0.85, 0.2, 43.8], [-1.82, 1.99, 43.05], [-9.08, -3.37, 42.3], [-1.83, 1.98, 40.83], [-9.08, -3.37, 40.08], [-0.84, 0.21, 39.33], [-9.1, -3.41, 37.86], [-0.85, 0.18, 37.08], [-1.81, 2.04, 36.35], [-1.03, 0.22, 34.87], [-1.76, 2.11, 34.17], [-9.07, -3.4, 33.45]], "largest_force_eV_per_A": 0.031}, "notes_on_the_results": {"warnings": ["Zn₂SnO₄'s bare levels, and so the dipole, are those of its partly filled plane, and may be far from a real surface's. So may the line-up, where the crystals hardly bond."]}, "run_times": ["structure search with the learned potential PET-MAD and D3 (266 atoms): 742 s on 16 vCPUs (AMD EPYC).", "r²SCAN+rVV10 potentials and edges of a bulk crystal in our DFT code, 2 runs (3 to 14 atoms): 3 to 10 s each on 16 vCPUs (AMD EPYC).", "HSE06 band edges of a bulk crystal in our DFT code, 2 runs (3 to 14 atoms): 7 to 15 s each on 16 vCPUs (AMD EPYC, Intel Xeon).", "r²SCAN+rVV10 relaxation of a slab in our DFT code, 3 runs (126 to 266 atoms): 135 to 1,094 s each on 16 vCPUs (AMD EPYC).", "r²SCAN+rVV10 single point of a slab in our DFT code, 3 runs (126 to 266 atoms): 47 to 261 s each on 16 vCPUs (AMD EPYC, Intel Xeon)."]}